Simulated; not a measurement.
{"property": "nucleation of a metal on a surface: a small cluster", "metal": "W", "atoms": 3, "substrate": "bare Si₀.₅Ge₀.₅(100), with buckled dimers (p(2×2))", "series": ["W clusters on bare Si₀.₅Ge₀.₅(100), with buckled dimers (p(2×2)), by the number of atoms", "Clusters of 3 atoms on bare Si₀.₅Ge₀.₅(100), with buckled dimers (p(2×2)), by the metal", "Clusters of 3 W atoms, by the substrate"], "slab": "The slab was cut from the bulk crystal, with 7 atomic layers and an H-capped back. The lowest 2 layers and their H are held. Its cell has 72 atoms. The alloy is one random arrangement, with each layer half Ge and every dimer Si–Ge, whereas Ge gathers at a real face.", "method": "Plane-wave PAW DFT, with a dipole correction, a 2×2 k-mesh shifted off Γ and 0.03 eV of Gaussian smearing, from which the energies are extrapolated to none. r²SCAN+rVV10 (cutoff 510 eV) chose the structures. PBEsol (510 eV) and rev-vdW-DF2 (510 eV) relaxed those again wherever they give a value, with no wider search. All are on r²SCAN+rVV10's lattice. In the DFT code each final energy had a search for lower electronic states with collinear spins, which doesn't try every magnetic order. There is no spin–orbit, zero-point or thermal term, and no vibrations were calculated. The free atom is in each method's lowest state, which needn't be the real atom's.", "search": "The learned potentials PET-MAD-S v1.6.0 and PET-OMat-S v1.0.0 (with D3) and a third one relaxed 530 random, grown and altered starts, and any that split or came within 4.3 Å of its periodic image was dropped. r²SCAN+rVV10 at 450 eV on a 1×1 k-mesh shifted off Γ began to relax 8 of their low structures, and went on with 1, of which 1 had the full settings. A potential also chose some of the relaxations' steps, but every structure here ends on DFT's own forces (at most 0.06 eV/Å, or 0.08 in the other relaxed methods).", "definitions": "On the learned potentials most of this metal's clusters break bonds of this surface, so flat and heaped ones aren't compared. The energies are of the lowest structure that was met by relaxing clusters onto the surface, and include any reaction, so the binding against free atoms is only a lower bound. A positive binding is a gain.", "known_errors": "This method missed our own marks against measurements. In r²SCAN+rVV10, dimers' binding on metals had a median error of 47% (0.09 eV; always guessing the measured median gives 34%), too strong in 6 of 14, with the right sign in 10 of 11 changes over 0.1 eV. Lone atoms' binding, nearly all on metals, had a median error of 26% (0.53 eV; always guessing the measured median gives 15%), too strong in 21 of 26, with the right sign in 48 of 62 changes over 0.1 eV. Whether the flat cluster of six is the lower gave the observed wetting in 50 of 59 pairs, and wrongly said 'wets' in 9 and 'does not wet' in 0, while guessing that metals alone are wetted gets 50. No nitride, silica or passivated face was among these. A search of twice the effort from another seed, on 5 random pairs of this sort, ended over 0.1 eV lower for 3 of 10 structures and as much higher for 1 (by at most 0.6 eV, or 4% of that one's binding against free atoms).", "doubts": ["Some of these results are doubtful; see the notes after them."], "energies_eV": {"energy per atom over the bulk metal": {"r²SCAN+rVV10": 1.62, "PBEsol": 1.41, "rev-vdW-DF2": 1.48}, "binding per atom, against free atoms": {"r²SCAN+rVV10": 6.73, "PBEsol": 7.74, "rev-vdW-DF2": 7.25}}, "structures_in_r²SCAN+rVV10": {"surface_cell_ang": [[11.07, 0.0], [0.0, 11.07]], "lowest": {"shape": "planar", "distances_between_neighbours_ang": [2.43, 2.61], "each_atom's_nearest_in_the_slab_ang": ["Si 2.48, Ge 2.50, Ge 2.61, Si 2.64, Ge 2.67, Si 2.71", "Si 2.53, Si 2.61, Si 2.61, Ge 2.62, Ge 2.87", "Ge 2.47, Si 2.48, Si 2.52, Si 2.62, Ge 2.64"], "heights_over_the_clean_slab's_highest_atom_but_H_ang": [-1.93, -1.29, -0.31], "slab_bonds_parted": {"Ge–Ge": 5, "Ge–Si": 5}, "largest_move_of_a_slab_atom_but_H_ang": 4.38, "bader_charge_e": 0.94, "atoms'_Hirshfeld_moments_muB": [0.0, 0.0, 0.0], "moment_of_the_cell_muB": 0.0, "highest_filled_and_lowest_empty_level_on_the_mesh_from_the_vacuum_eV": [-4.73, -4.5], "binding_within_the_cluster_lifted_off_and_frozen_eV": 5.73, "binding_of_that_frozen_cluster_to_the_slab_eV": 14.45, "distance_to_its_periodic_image_ang": 8.1, "atoms_from_its_middle_ang": ["W 0.18 1.90 -0.75", "W 0.93 -0.52 -0.11", "W -1.12 -1.38 0.87"], "nearest_slab_atoms_ang": ["Ge 0.57 -3.08 1.48", "Si -1.31 0.01 -1.34", "Si -0.37 0.83 1.70", "Ge 0.29 1.90 -3.26", "Si -3.11 0.08 0.42", "Si 1.73 -2.15 -1.88", "Ge 1.93 3.59 -1.70", "Ge 1.35 -0.73 2.46", "Ge -2.39 -3.40 -0.25", "Si -2.44 2.13 -0.50", "Ge 2.80 1.66 -0.26", "Si 0.14 4.58 -0.32", "Ge -1.20 3.13 1.35"]}}, "lone_adatom": {"in_r²SCAN+rVV10": {"each_atom's_nearest_in_the_slab_ang": ["Ge 2.38, Si 2.42, Si 2.45, Si 2.46, Si 2.47, Ge 2.47"], "heights_over_the_clean_slab's_highest_atom_but_H_ang": [-0.51], "largest_move_of_a_slab_atom_but_H_ang": 0.67, "bader_charge_e": 0.22, "atoms'_Hirshfeld_moments_muB": [0.2], "moment_of_the_cell_muB": 2.0, "highest_filled_and_lowest_empty_level_on_the_mesh_from_the_vacuum_eV": [-4.78, -4.4]}}, "free_atom's_unpaired_electrons": {"r²SCAN+rVV10": 6.0, "PBEsol": 6.0, "rev-vdW-DF2": 6.0, "HSE06+D3(BJ)": 6.0}, "bulk_metal_cohesive_energy_eV": {"r²SCAN+rVV10": 8.35, "PBEsol": 9.14, "rev-vdW-DF2": 8.73}, "clean_slab_in_r²SCAN+rVV10": {"band_edges_from_the_vacuum_on_a_2x2_mesh_through_Gamma_eV": [-5.27, -4.82]}, "other_runs": "Those of the lone adatom, the clean slab and the other references are in this pair's record of two atoms, and each smaller cluster's in its own.", "notes_on_the_results": {"doubts": ["Under the lone adatom, a slab atom over 4.5 Å away moved by 0.5 Å, so its energy may include a change of the surface itself.", "Under the lowest cluster, a slab atom over 4.5 Å away moved by 0.8 Å, so its energy may include a change of the surface itself.", "An atom of the lowest cluster lies 1.9 Å below the slab's highest atom but H, and so in the surface or a hollow of it.", "Where a surface reacts, a wider search often finds a lower lone adatom, and this one has had none. So no binding of a lone adatom, or against one, is given.", "On the learned potentials, bonds of the slab parted under 59% of the clusters of four that were let down on it. Such structures are many, so a lower one may well have been missed, for the lone adatom too.", "The program questioned the state or energy of the lone adatom in HSE06+D3(BJ) (dispersion_reference_change), the lowest cluster of 2 in HSE06+D3(BJ) (dispersion_reference_change) and the clean slab in HSE06+D3(BJ) (dispersion_reference_change)."]}, "run_times": ["relaxations with a learned potential, and not DFT, 2 runs (75 atoms): 11 to 18 s each on one shared H100.", "search for a cluster's structures on the learned potential PET-MAD-S v1.6.0 (75 atoms): 1,226 s on 8 vCPUs (AMD EPYC).", "search for a cluster's structures on the learned potential PET-OMat-S v1.0.0 (75 atoms): 724 s on 8 vCPUs (AMD EPYC).", "r²SCAN+rVV10 points of a first look at a cluster, in the DFT code (75 atoms): 234 s on 8 vCPUs (AMD EPYC).", "r²SCAN+rVV10 points of a first look at a cluster (first steps chosen on PET-OMat-S v1.0.0, corrected to them), in the DFT code, 4 runs (75 atoms): 262 to 757 s each on 8 vCPUs (AMD EPYC, Intel Xeon).", "r²SCAN+rVV10 points of a first look at a cluster (first steps chosen on PET-MAD-S v1.6.0, corrected to them), in the DFT code, 3 runs (75 atoms): 236 to 434 s each on 8 vCPUs (AMD EPYC, AMD EPYC 9755, Intel Xeon).", "r²SCAN+rVV10 points that relax a cluster (first steps chosen on PET-OMat-S v1.0.0, corrected to them), in the DFT code (75 atoms): 69 s on 8 vCPUs (Intel Xeon).", "r²SCAN+rVV10 points that relax a cluster, with the search for lower states (first steps chosen on PET-OMat-S v1.0.0, corrected to them), in the DFT code (75 atoms): 643 s on 16 vCPUs (Intel Xeon).", "PBEsol points that relax a cluster, with the search for lower states (first steps chosen on PET-OMat-S v1.0.0, corrected to them), in the DFT code (75 atoms): 184 s on 16 vCPUs (Intel Xeon).", "rev-vdW-DF2 points that relax a cluster, with the search for lower states (first steps chosen on PET-OMat-S v1.0.0, corrected to them), in the DFT code (75 atoms): 209 s on 16 vCPUs (AMD EPYC).", "r²SCAN+rVV10 single points of a cluster lifted off its slab, with the search for lower states, in the DFT code (3 atoms): 204 s on 8 vCPUs (AMD EPYC 9755)."]}